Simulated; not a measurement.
{"material": "amorphous Si₈₈Ta₁₂ oxide", "family": "silicate, aluminate and oxynitride glasses", "design": {"Al": 0, "Mg": 0, "Sr": 0, "La": 0, "Y": 0, "Sc": 0, "Ta": 12, "Ti": 0, "nitrogen": 0}, "nominal_atomic_percent": {"Si": 28.76, "Ta": 3.92, "O": 67.32}, "method": "One small cell of this glass, which a learned potential quenched from the melt. r²SCAN in the DFT code relaxed the atoms without spin, in a cell whose volume the potential had set, and HSE06 was run on the result. A gap lies between a cell's highest filled and lowest empty levels at Γ, so tail and defect states count. The formation energy is from the elements' crystals and O₂ and N₂ molecules, with no correction. The quench is many orders of magnitude faster than any real melt's, and the glass has no hydrogen or pores, so a deposited film may be denser or lighter. This composition may crystallise or unmix when it is really melted.", "check_against_measurements": "None of these values has been checked against measurements.", "atoms_in_the_cell": {"O": 56, "Si": 23, "Ta": 4}, "shows_crystalline_order": false, "formation_energy_ev_per_atom": -2.932, "r2scan_gap_ev": 4.536, "hse06_gap_ev": 5.738, "relaxation": {"converged": true, "steps": 7, "energy_change_ev": -0.116, "largest_force_left_ev_per_angstrom": 0.045}, "structure_from_the_learned_potential": {"cubic_cell_side_angstrom": 10.85, "positions_angstrom": {"O": [[3.339, 10.825, 3.875], [6.795, 7.502, 9.817], [1.072, 6.498, 0.391], [4.931, 5.789, 8.977], [0.743, 7.298, 7.206], [1.781, 10.265, 10.676], [8.897, 2.008, 2.827], [0.837, 4.357, 2.997], [4.788, 2.512, 5.836], [3.169, 4.376, 4.917], [10.083, 10.261, 9.87], [2.546, 9.221, 5.784], [7.109, 2.958, 4.572], [6.325, 0.482, 5.152], [7.01, 3.752, 2.11], [2.193, 5.447, 9.193], [8.459, 0.91, 0.568], [10.419, 7.898, 1.919], [2.674, 2.437, 2.982], [8.049, 8.733, 0.938], [10.283, 5.623, 9.245], [0.816, 1.485, 9.493], [0.563, 3.921, 10.674], [5.247, 2.746, 0.326], [3.004, 8.46, 1.072], [8.034, 1.355, 6.773], [3.435, 8.772, 8.98], [8.855, 1.579, 9.071], [4.379, 4.472, 2.084], [8.366, 8.558, 3.48], [7.598, 5.22, 8.912], [10.621, 1.456, 7.029], [5.15, 1.814, 3.303], [10.847, 2.908, 4.943], [3.894, 0.64, 1.396], [10.033, 8.126, 5.399], [3.612, 4.151, 7.479], [0.989, 0.359, 4.918], [3.307, 6.816, 7.23], [9.156, 6.225, 7.02], [7.493, 10.088, 9.613], [6.161, 5.275, 0.288], [2.622, 2.535, 0.188], [1.508, 9.002, 3.365], [0.124, 1.716, 1.182], [2.181, 2.294, 6.254], [7.692, 9.326, 6.144], [9.273, 3.676, 7.621], [1.193, 9.93, 8.137], [9.093, 4.438, 3.678], [2.434, 6.307, 2.842], [5.479, 9.318, 0.282], [0.093, 5.605, 5.199], [9.817, 10.392, 2.208], [4.144, 0.626, 9.808], [9.057, 10.711, 4.827]], "Si": [[10.619, 4.335, 4.218], [9.172, 8.899, 2.092], [8.023, 3.287, 3.266], [8.695, 0.263, 9.96], [1.012, 2.395, 10.834], [9.236, 2.066, 7.597], [9.076, 5.167, 8.254], [4.013, 1.723, 0.124], [3.711, 1.2, 2.927], [3.508, 5.567, 8.244], [6.957, 8.898, 10.603], [0.734, 1.724, 5.759], [8.827, 9.071, 4.946], [10.43, 6.779, 6.197], [3.421, 3.306, 6.144], [9.576, 1.061, 1.731], [5.709, 4.05, 1.212], [6.372, 5.951, 9.689], [7.746, 0.112, 5.808], [2.037, 10.054, 4.461], [5.844, 1.966, 4.754], [0.759, 10.693, 9.498], [0.821, 5.408, 10.082]], "Ta": [[2.756, 4.394, 3.111], [1.522, 7.657, 1.928], [3.674, 9.701, 10.584], [2.245, 8.427, 7.437]]}}, "structure_relaxed_by_dft": {"cubic_cell_side_angstrom": 10.85, "positions_angstrom": {"O": [[3.359, 0.01, 3.923], [6.839, 7.48, 9.799], [1.098, 6.442, 0.424], [4.95, 5.777, 8.968], [0.724, 7.299, 7.157], [1.766, 10.198, 10.694], [8.904, 2.003, 2.827], [0.833, 4.348, 2.974], [4.807, 2.574, 5.823], [3.153, 4.426, 4.926], [10.091, 10.249, 9.897], [2.55, 9.24, 5.782], [7.14, 2.966, 4.573], [6.315, 0.508, 5.181], [7.004, 3.729, 2.091], [2.198, 5.456, 9.205], [8.439, 0.888, 0.569], [10.442, 7.91, 1.928], [2.707, 2.471, 3.039], [8.084, 8.751, 0.901], [10.303, 5.643, 9.231], [0.862, 1.444, 9.492], [0.531, 3.889, 10.628], [5.208, 2.765, 0.331], [3.027, 8.419, 1.07], [8.038, 1.351, 6.793], [3.422, 8.785, 8.979], [8.91, 1.571, 9.088], [4.391, 4.491, 2.125], [8.345, 8.578, 3.455], [7.613, 5.186, 8.937], [10.634, 1.465, 7.013], [5.182, 1.825, 3.31], [10.838, 2.92, 4.934], [3.874, 0.656, 1.434], [9.974, 8.115, 5.382], [3.593, 4.158, 7.486], [0.986, 0.363, 4.921], [3.3, 6.833, 7.266], [9.138, 6.207, 7.02], [7.51, 10.078, 9.58], [6.154, 5.282, 0.296], [2.6, 2.55, 0.229], [1.548, 9.018, 3.357], [0.111, 1.699, 1.158], [2.198, 2.297, 6.221], [7.642, 9.322, 6.111], [9.299, 3.673, 7.634], [1.181, 9.874, 8.163], [9.088, 4.449, 3.645], [2.416, 6.348, 2.898], [5.491, 9.29, 0.21], [0.057, 5.609, 5.169], [9.827, 10.39, 2.211], [4.093, 0.622, 9.847], [9.038, 10.713, 4.845]], "Si": [[10.611, 4.339, 4.187], [9.18, 8.897, 2.084], [8.027, 3.289, 3.249], [8.706, 0.246, 9.965], [1.002, 2.371, 10.821], [9.251, 2.061, 7.606], [9.083, 5.162, 8.264], [3.985, 1.723, 0.16], [3.729, 1.223, 2.955], [3.515, 5.574, 8.259], [6.979, 8.888, 10.575], [0.744, 1.742, 5.742], [8.782, 9.078, 4.924], [10.388, 6.776, 6.174], [3.425, 3.334, 6.137], [9.568, 1.05, 1.717], [5.687, 4.055, 1.222], [6.385, 5.938, 9.693], [7.733, 0.111, 5.823], [2.047, 10.074, 4.45], [5.866, 1.993, 4.76], [0.764, 10.661, 9.524], [0.823, 5.387, 10.086]], "Ta": [[2.75, 4.432, 3.121], [1.531, 7.66, 1.909], [3.664, 9.67, 10.573], [2.219, 8.423, 7.405]]}}, "run_times": ["a learned potential's quench at 7 K/ps in LAMMPS, 4 melts to a run, 4 runs (401 atoms): 4,450 to 4,543 s each on 4 vCPUs (AMD EPYC).", "a learned potential's quench of 6 small cells in LAMMPS (83 atoms): 242 s on 4 vCPUs (AMD EPYC).", "r²SCAN relaxation, 6 runs (79 to 83 atoms): 45 to 118 s each on 16 vCPUs (AMD EPYC, Intel Xeon).", "r²SCAN single point, 6 runs (79 to 83 atoms): 9 to 10 s each on 16 vCPUs (AMD EPYC).", "HSE06 single point, 6 runs (79 to 83 atoms): 19 to 29 s each on 16 vCPUs (AMD EPYC, Intel Xeon)."]}